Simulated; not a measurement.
{"reaction": "TaCl5 + (CH3)3CNH2 → Ta((CH3)3CNH)Cl4 + HCl", "what": "Protolysis in the gas: the (CH3)3CNH of (CH3)3CNH2 takes the place of Cl on Ta, and that leaves with its H.", "about": "One reaction of two uncharged molecules in the gas. The first is a precursor for atomic layer or chemical vapour deposition, a fragment of one or the product of its earlier exchanges, and the other a co-reactant, etchant, by-product or radical that it may meet. Such reactions run where doses overlap, and are only analogues of those on a surface. The reaction was listed by rule, so the same pair may react faster in another way, and its molecules may never have been made. Each is taken as a monomer, though some, such as BH3 and many of Al's, dimerise. Formulas show which atoms are joined, and no multiple bonds.", "method": {"program": "PySCF 2.15.1, in Gaussian basis sets with density fitting. Elements beyond Kr have scalar-relativistic core potentials, and lighter ones no relativity.", "search": "The learned potential OrbMol-v2 searched each molecule's shapes, conformers and spins. It sought the path from random guesses with the bonds half made, and by drawing the free molecules together, and followed each saddle down on both sides. Isomers of one complex are taken to interconvert freely.", "structures": "The lowest few forms of each molecule and the lowest path's saddles were relaxed in ωB97X-D3(BJ), in def2-TZVP with def2-SVP on C and H. So were that path's intermediates, and the reactants' complex and the deepest one where the potential binds them by over 34 kJ/mol, in one whole spin. That functional also gave the harmonic vibrations (by finite differences), the dipoles, the Mayer bond orders and the Hirshfeld charges, whose free atoms are spherical, spin-restricted Hartree–Fock ones.", "energies": "Single points on those structures in def2-TZVPD, with no counterpoise correction. ωB97M-V is the main method, and each molecule has the spin that is lowest in it. Open shells are unrestricted, and so is a singlet saddle, pair's complex or molecule with a partly filled d shell, where ωB97X-D3(BJ) finds that lower. Those states were tested for stability only in that functional, from which the others start. The d⁰ molecules of Cr, Ru and Os were tested too, unless a doubt says otherwise, but are taken as open shells only where all four functionals prefer that by 8 kJ/mol or more, since exact exchange favours it. Other singlet molecules are restricted and untested. r²SCAN has no exact exchange, and usually puts barriers too low. Spin–orbit coupling is left out, but for the levels of free O, OH and halogen atoms, which are from separate first-order PBE0 runs in our DFT code.", "thermal_terms": "Ideal gases at 1 bar, of rigid rotors with unscaled harmonic vibrations, each in one conformer. The entropy of modes under about 100 cm⁻¹ is damped by Grimme's formula. All the methods share these terms.", "rates": "Transition-state theory from the free reactants over each saddle, with Eckart's tunnelling. That is in series with their meeting, as hard spheres 5 Å across, and with the products' parting, by detailed balance with such a meeting (or for a single product, with its falling apart at kT/h). They're forward rates, in the limit of high pressure, with any complex in a steady state. An error of 10 kJ/mol changes one eightfold at 300 °C. The shared entropies' error can be tenfold too, and isn't in the spread."}, "known_errors": ["Against measurements on small molecules, ωB97M-V missed three of our five marks. Its reaction enthalpies are off by 7 kJ/mol on average (8%) in 27 cases with no transition metal, which passed, and by 20 (24%) in 14 with one, which missed. Its 16 rates of abstraction are off threefold on average, which passed. Its 12 other rates are off twentyfold, and their changes between like cases by 106%, which missed. The worst are its only two of transition metals: Ti(NMe2)4 with NH3 is ten million times too slow, for no known reason, and Fe(CO)4 with H2, which changes spin, 20,000 times too fast. Its 20 activation energies are off by 7 kJ/mol (42%), which missed. In that order CCSD(T), which lacks that Ti case, is off by 6%, 16%, elevenfold, eightfold and 21%. Four more cases have no calculated rate. Nearly all the rates are of silanes and germanes, and none is of Mo, W, Ru, Rh or Ir, nor of an exchange between centres, a silylation, an addition to an oxo or a transfer of O.", "In 47 random cases with a rate, most of them small, a separate search from other random starts gave one over ten times higher in 1 (2%), by 300,000 times, and over ten times lower in 2.", "DFT refines only the potential's lowest saddle for a stage, unless that fails. "], "molecules": {"TaCl5": {"spin": "singlet", "reacting_bonds": ["Ta–Cl 2.27 Å, order 1.22"], "charges_e": ["Ta +0.61"], "dipole_D": 0.0, "symmetry_number": 6}, "(CH3)3CNH2": {"spin": "singlet", "reacting_bonds": ["H–N 1.02 Å, order 0.99"], "dipole_D": 1.29, "symmetry_number": 1}, "Ta((CH3)3CNH)Cl4": {"spin": "singlet", "reacting_bonds": ["Ta–N 1.92 Å, order 1.37"], "charges_e": ["Ta +0.64"], "dipole_D": 4.37, "symmetry_number": 1}, "HCl": {"spin": "singlet", "reacting_bonds": ["H–Cl 1.28 Å, order 0.99"], "dipole_D": 1.26, "symmetry_number": 1}}, "reaction_enthalpy_at_298_K_kJ_mol": {"ωB97M-V": 10.4, "PW6B95-D3(BJ)": 17.0, "PBE0-D3(BJ)": 16.2, "r²SCAN-D4": 21.6, "range": "11.2 kJ/mol, 69% of their mean size", "signs": "agree"}, "of_which_zero_point_kJ_mol": -13.0, "reaction_entropy_at_298_K_J_mol_K": -19.3, "ωB97M-V_reaction_free_energy_at_1_bar_kJ_mol": {"100 °C": 18.1, "200 °C": 20.6, "300 °C": 23.0, "400 °C": 25.3}, "paths": [{"whole_spin": "singlet", "tries": 160, "path": "The lowest found. A lower one may exist.", "stages": [{"saddle_between": "the reactants' complex and the products' complex, by descents on the potential, whose saddle is like this one", "imaginary_mode_cm-1": "328i", "enthalpy_over_the_free_reactants_at_298_K_kJ_mol": {"ωB97M-V": 27.0, "PW6B95-D3(BJ)": 29.2, "PBE0-D3(BJ)": 24.7, "r²SCAN-D4": 26.3, "range": "4.5 kJ/mol, 17% of their mean size", "signs": "agree"}, "of_which_zero_point_kJ_mol": -8.8, "entropy_at_298_K_J_mol_K": -176.0, "parting": ["Ta–Cl 2.82 Å, order 0.39", "H–N 1.68 Å, order 0.14"], "forming": ["Ta–N 2.04 Å, order 0.99", "H–Cl 1.37 Å, order 0.76"], "charge_on_the_first_reactants_atoms_e": -0.05, "structure_Å": "Ta 0.00 0.00 0.00; Cl -0.32 0.30 2.28; Cl 2.19 -0.52 -0.09; Cl -0.81 -2.18 0.20; Cl -2.73 0.66 -0.12; Cl 0.26 2.27 -0.33; C 1.12 0.82 -3.40; H 1.75 -0.07 -3.27; H 1.43 1.57 -2.66; H 1.31 1.24 -4.40; C -0.36 0.47 -3.25; C -1.24 1.71 -3.40; H -1.06 2.19 -4.37; H -2.31 1.44 -3.36; H -1.04 2.45 -2.61; C -0.75 -0.55 -4.34; H -0.60 -0.12 -5.34; H -0.12 -1.46 -4.26; H -1.81 -0.84 -4.25; N -0.61 -0.20 -1.94; H -0.89 -1.16 -2.10; H -2.05 0.32 -1.26"}], "lowest_complexes_found": [{"what": "the reactants' complex", "enthalpy_over_the_free_reactants_at_298_K_kJ_mol": {"ωB97M-V": -127.4, "PW6B95-D3(BJ)": -123.9, "PBE0-D3(BJ)": -123.0, "r²SCAN-D4": -117.6, "range": "9.8 kJ/mol, 8% of their mean size", "signs": "agree"}, "entropy_at_298_K_J_mol_K": -180.3, "parting": ["Ta–Cl 2.33 Å, order 1.11", "H–N 1.02 Å, order 0.95"], "forming": ["Ta–N 2.34 Å, order 0.43", "H–Cl 2.74 Å, order 0.00"], "charge_on_the_first_reactants_atoms_e": -0.23}]}], "rates": {"°C": [100, 200, 300, 400], "log10_rate_constant_cm3_per_molecule_and_s": {"ωB97M-V": [-19.4, -18.5, -17.9, -17.4], "PW6B95-D3(BJ)": [-19.7, -18.7, -18.1, -17.6], "PBE0-D3(BJ)": [-19.1, -18.2, -17.7, -17.2], "r²SCAN-D4": [-19.3, -18.4, -17.8, -17.3], "range": [0.6, 0.5, 0.4, 0.4]}, "ωB97M-V_log10_chance_per_collision": [-9.9, -9.0, -8.4, -8.0], "ωB97M-V_limited_at_300_°C_by": "a saddle", "ωB97M-V_tunnelling_factor_at_the_highest_saddle": [1.1, 1.0, 1.0, 1.0]}, "run_times": ["search over shapes, conformers and spins, with the learned potential OrbMol-v2, 4 runs (2 to 20 atoms): 10 to 128 s each on 4 vCPUs (AMD EPYC).", "ωB97X-D3(BJ) relaxations and vibrations, and single points in four functionals, in PySCF (6 atoms): 623 s on 8 vCPUs (AMD EPYC).", "ωB97X-D3(BJ) relaxations and vibrations, and single points in four functionals, in PySCF, 2 runs (2 to 16 atoms): 8 to 340 s each on 4 vCPUs (AMD EPYC).", "ωB97X-D3(BJ) relaxations and vibrations, and single points in four functionals, in PySCF (20 atoms): 1,730 s on 16 vCPUs (AMD EPYC).", "search for a reaction's path, with the learned potential OrbMol-v2, 2 runs (22 atoms): 662 to 796 s each on 16 vCPUs (AMD EPYC).", "ωB97X-D3(BJ) saddle search and vibrations, and single points in four functionals, in PySCF (22 atoms): 2,633 s on 16 vCPUs (AMD EPYC).", "ωB97X-D3(BJ) relaxation of a complex, its vibrations, and single points in four functionals, in PySCF (22 atoms): 2,429 s on 16 vCPUs (AMD EPYC)."]}